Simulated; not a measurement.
{"material": "P4₂/mnm SnO₂(110) on Pmn2₁ AgCd₂GaS₄(100)", "family": "junctions of semiconductors and insulators", "design": {"substrate": "AgCd2GaS4", "film": "SnO2", "fit": 1}, "method": "One abrupt interface between two stoichiometric slabs in vacuum, at 0 K, with the film strained to the substrate. Indices are on the axes of each space group's standard setting. Each crystal was relaxed beforehand in r²SCAN+rVV10 in VASP. The learned potential PET-MAD ranked its faces and endings, and with D3 chose the arrangement, and but for magnetic metals and some other magnets set the film's thinning and inner displacements and each slab's far face, which DFT holds as they are. r²SCAN+rVV10 in our DFT code (PAW, 480 eV, dipole correction) relaxed up to 6 Å on each side of the interface, and the same atoms of each slab alone, for up to three pairs of endings. The values are those of the pair with the highest work of separation less the cost of its two cuts, which is the potential's less what the bare slabs gain in DFT. Band edges are those of the unstrained bulk crystals in HSE06, plus any spin–orbit shift from r²SCAN in VASP, lined up by the atoms' potentials in each slab's middle, and followed to the interface along any field there.", "check_against_measurements": {"summary": "The valence offsets were compared with published measurements on 103 pairs, whatever face was measured, and the conduction offsets on 40, many of them derived from measured gaps. They were 0.91 and 0.93 eV off (root mean square). Half of the valence offsets were within 0.38 eV, but 19 missed by over 1 eV, and the worst by 3.9 eV. Sorted afterwards, those with a face that is said to be made neutral by a partly filled plane, or with a warning of a field, did no better than predicting no change, and those with a gap of over 6 eV were about 1.2 eV off. The work and the dipole are unchecked. About a fifth of the library was added after this comparison: most of its magnets, ordered alloys and semimetals, every crystal of over 24 atoms, and those with Pr, Nd or a noble gas.", "properties": {"valence offset": {"bar": "missed, with a mean error in a change of 0.92 eV, against a bar of 0.35 and 1.76 for predicting no change", "least_change_taken_as_resolved": "0.95 eV"}, "conduction offset": {"bar": "missed, with a mean error in a change of 0.70 eV, against a bar of 0.35 and 1.42 for predicting no change", "least_change_taken_as_resolved": "0.95 eV"}}}, "warnings": ["Nothing tests how far the two crystals would react in time, or whether this interface could be grown. Other faces, endings or oxygen contents can give very different values."], "substrate": {"formula": "AgCd2GaS4", "space_group": "Pmn2_1", "lattice_lengths_A": [8.135, 6.902, 6.609], "face": "(100)", "cells_in_the_ending": 1, "outer_planes_before_relaxing": "AgGaS₂, Cd₂S₂ at 2.0 Å", "on_the_relaxed_bare_face": "each element's outermost atom lies at a depth of 0.0 Å for S, 0.7 Å for Ag, 0.7 Å for Ga and 2.1 Å for Cd", "hse06_gap_eV": 2.23, "r2scan_rvv10_gap_without_spin_orbit_coupling_eV": 1.56, "spin_orbit_coupling_included": true, "bare_ionisation_energy_eV": 6.6, "bare_electron_affinity_eV": 4.38}, "film": {"formula": "SnO2", "space_group": "P4_2/mnm", "lattice_lengths_A": [4.752, 4.752, 3.205], "face": "(110)", "cells_in_the_ending": 1, "outer_planes_before_relaxing": "O, Sn₂O₂ at 1.3 Å, O at 2.6 Å", "on_the_relaxed_bare_face": "each element's outermost atom lies at a depth of 0.0 Å for O and 1.1 Å for Sn", "note": "The lattice lengths are the unstrained crystal's, and the bare levels the strained film's.", "hse06_gap_eV": 2.85, "r2scan_rvv10_gap_without_spin_orbit_coupling_eV": 1.75, "spin_orbit_coupling_included": true, "bare_ionisation_energy_eV": 8.89, "bare_electron_affinity_eV": 6.04}, "fit": "2 cells of SnO₂(110) on 1 of AgCd₂GaS₄(100), with [001] along [001], in 45.6 Å² and 120 atoms; the film is strained by +3.1% and +2.7% in the plane and −1.0% along its normal", "values": {"valence_offset_eV": -2.06, "conduction_offset_eV": -1.43, "work_of_separation_J_per_m2": 1.08, "shortest_distance_across_A": 1.92, "interface_dipole_eV": 0.23, "alignment": "staggered (type II), with the lower conduction edge in SnO₂ and the higher valence edge in AgCd₂GaS₄"}, "standard_errors": {}, "definitions": {"valence_offset_eV": "The film's valence edge less the substrate's.", "conduction_offset_eV": "The film's conduction edge less the substrate's.", "work_of_separation_J_per_m2": "The energy to part the interface into two relaxed slabs, with the film still strained.", "shortest_distance_across_A": "The shortest distance between an atom of the substrate and one of the film.", "interface_dipole_eV": "How far joining raises the film's levels against the substrate's, from where a common vacuum level puts them."}, "search": ["the learned potential PET-MAD, with D3's dispersion, relaxed 32 placings of 2 pairs of endings, and has a work of separation of 1.00 J/m² for this one", "AgCd₂GaS₄ ends, before relaxing and in one cell of its face, in AgGaS₂, Cd₂S₂ at 2.0 Å", "SnO₂ ends, before relaxing and in one cell of its face, in O, Sn₂O₂ at 1.3 Å, O at 2.6 Å"], "other_endings": ["in the same DFT with AgCd₂GaS₄ ending in Cd₂S₂, AgGaS₂ at 2.2 Å, which ranks 0.03 J/m² behind: valence offset −1.85 eV, conduction offset −1.23 eV, dipole +0.47 eV and work of separation 1.05 J/m², with a bare ionisation energy of 6.56 eV for AgCd₂GaS₄ and O–Cd nearest across (its joined cell's furthest atom, of S, moved 0.82 Å)"], "bonding": "shortest distance across 1.92 Å (O–Ga, the film's atom first); contacts within 1.17 times their covalent radii and 0.7 Å of both atoms' shortest: O–Ga 2.2 per nm² at 1.92 Å, O–Ag 2.2 per nm² at 2.31 Å, Sn–S 2.2 per nm² at 2.55 Å, Sn–Ag 2.2 per nm² at 2.76 Å", "structure": {"cell_A": [[6.609, 0.0, 0.0], [0.0, 6.902, 0.0], [0.0, 0.0, 57.6]], "symbols": "S Cd Cd S Ag Ga S S S Cd Cd S Ag Ga S S S Cd Cd S Ag Ga S S S Cd Cd S Ag Ga S S S Cd Cd S Ag Ga S S S Cd Cd S Ag Ga S S O Sn Sn O O O O Sn Sn O O O O Sn Sn O O O O Sn Sn O O O O Sn Sn O O O O Sn Sn O O O O Sn Sn O O O O Sn Sn O O O O Sn Sn O O O O Sn Sn O O O O Sn Sn O O O O Sn Sn O O O", "substrate_atoms": 48, "positions_from_the_learned_potential_A": [[2.68, 4.9, 7.22], [3.54, 2.83, 8.14], [0.46, 4.5, 8.07], [5.94, 2.27, 7.77], [3.23, 5.63, 9.56], [0.04, 1.25, 9.66], [5.84, 6.01, 9.67], [2.34, 1.21, 9.65], [5.89, 2.26, 11.57], [0.03, 4.69, 11.67], [3.35, 2.22, 11.73], [2.58, 4.65, 11.83], [0.01, 1.11, 13.73], [3.32, 5.69, 13.73], [2.54, 0.93, 13.73], [5.59, 5.68, 13.73], [2.57, 4.67, 15.63], [3.33, 2.24, 15.74], [0.03, 4.66, 15.79], [5.87, 2.24, 15.9], [3.31, 5.79, 17.8], [0.01, 1.21, 17.8], [5.85, 5.97, 17.8], [2.29, 1.23, 17.8], [5.87, 2.24, 19.7], [0.03, 4.66, 19.81], [3.33, 2.24, 19.86], [2.57, 4.67, 19.97], [0.01, 1.11, 21.87], [3.32, 5.69, 21.87], [2.54, 0.93, 21.87], [5.59, 5.68, 21.87], [2.57, 4.67, 23.76], [3.33, 2.24, 23.88], [0.03, 4.66, 23.92], [5.87, 2.24, 24.04], [3.34, 5.8, 25.93], [0.01, 1.22, 25.94], [5.87, 5.99, 25.92], [2.29, 1.21, 25.95], [5.77, 2.43, 27.68], [0.1, 4.79, 28.03], [3.3, 1.94, 28.19], [2.58, 4.39, 27.89], [6.09, 1.59, 30.05], [3.3, 5.36, 29.78], [2.24, 0.47, 29.98], [5.47, 6.12, 29.73], [6.01, 0.36, 50.38], [6.01, 3.81, 49.01], [1.05, 0.36, 49.25], [1.05, 5.08, 49.25], [1.05, 2.54, 49.25], [6.01, 0.36, 47.82], [6.01, 3.81, 47.02], [6.01, 0.36, 45.79], [1.05, 3.81, 45.72], [1.06, 1.71, 45.75], [1.05, 5.91, 45.75], [6.01, 3.81, 44.49], [6.01, 0.36, 43.72], [6.01, 3.81, 42.44], [1.05, 0.36, 42.44], [1.05, 5.14, 42.44], [1.05, 2.49, 42.44], [6.01, 0.36, 41.16], [6.01, 3.81, 40.39], [6.01, 0.36, 39.11], [1.05, 3.81, 39.11], [1.05, 1.69, 39.11], [1.05, 5.94, 39.11], [6.01, 3.81, 37.83], [6.01, 0.36, 37.06], [6.01, 3.82, 35.8], [1.06, 0.36, 35.81], [1.07, 5.15, 35.77], [1.05, 2.48, 35.78], [6.01, 0.36, 34.53], [6.04, 3.85, 33.76], [5.99, 0.3, 32.51], [1.07, 3.81, 32.43], [1.04, 1.69, 32.53], [1.04, 5.92, 32.46], [6.07, 3.56, 31.19], [2.7, 0.36, 50.38], [2.7, 3.81, 49.01], [4.36, 0.36, 49.25], [4.36, 5.08, 49.25], [4.36, 2.54, 49.25], [2.71, 0.36, 47.82], [2.71, 3.81, 47.02], [2.71, 0.36, 45.79], [4.36, 3.81, 45.72], [4.36, 1.71, 45.75], [4.36, 5.91, 45.75], [2.71, 3.81, 44.49], [2.71, 0.36, 43.72], [2.71, 3.81, 42.44], [4.36, 0.36, 42.44], [4.36, 5.14, 42.44], [4.36, 2.49, 42.44], [2.71, 0.36, 41.16], [2.71, 3.81, 40.39], [2.71, 0.36, 39.11], [4.36, 3.81, 39.11], [4.36, 1.69, 39.11], [4.36, 5.94, 39.11], [2.71, 3.81, 37.83], [2.71, 0.36, 37.06], [2.71, 3.8, 35.78], [4.35, 0.36, 35.81], [4.35, 5.14, 35.78], [4.36, 2.48, 35.77], [2.7, 0.36, 34.52], [2.72, 3.76, 33.69], [2.69, 0.39, 32.5], [4.43, 3.79, 32.47], [4.35, 1.67, 32.43], [4.33, 5.94, 32.54], [2.85, 4.05, 31.1]], "relaxed_positions_A": [[2.68, 4.9, 7.22], [3.54, 2.83, 8.14], [0.46, 4.5, 8.07], [5.94, 2.27, 7.77], [3.23, 5.63, 9.56], [0.04, 1.25, 9.66], [5.84, 6.01, 9.67], [2.34, 1.21, 9.65], [5.89, 2.26, 11.57], [0.03, 4.69, 11.67], [3.35, 2.22, 11.73], [2.58, 4.65, 11.83], [0.01, 1.11, 13.73], [3.32, 5.69, 13.73], [2.54, 0.93, 13.73], [5.59, 5.68, 13.73], [2.57, 4.67, 15.63], [3.33, 2.24, 15.74], [0.03, 4.66, 15.79], [5.87, 2.24, 15.9], [3.31, 5.79, 17.8], [0.01, 1.21, 17.8], [5.85, 5.97, 17.8], [2.29, 1.23, 17.8], [5.87, 2.24, 19.7], [0.03, 4.66, 19.81], [3.33, 2.24, 19.86], [2.57, 4.67, 19.97], [0.01, 1.11, 21.87], [3.32, 5.69, 21.87], [2.54, 0.93, 21.87], [5.59, 5.68, 21.87], [2.57, 4.67, 23.76], [3.33, 2.24, 23.88], [0.03, 4.66, 23.92], [5.87, 2.24, 24.04], [3.35, 5.8, 25.91], [0.01, 1.23, 25.93], [5.86, 5.99, 25.93], [2.28, 1.2, 25.96], [5.78, 2.41, 27.7], [0.08, 4.78, 28.01], [3.3, 1.96, 28.17], [2.57, 4.4, 27.9], [6.15, 1.55, 30.06], [3.29, 5.37, 29.78], [2.25, 0.5, 30.0], [5.46, 6.09, 29.75], [6.01, 0.36, 50.39], [6.01, 3.81, 49.02], [1.06, 0.36, 49.26], [1.06, 5.08, 49.26], [1.06, 2.54, 49.25], [6.02, 0.36, 47.83], [6.01, 3.81, 47.02], [6.02, 0.36, 45.8], [1.06, 3.81, 45.73], [1.06, 1.71, 45.76], [1.06, 5.92, 45.76], [6.01, 3.81, 44.49], [6.01, 0.37, 43.73], [6.01, 3.82, 42.45], [1.06, 0.37, 42.45], [1.06, 5.14, 42.45], [1.06, 2.49, 42.45], [6.01, 0.36, 41.17], [6.01, 3.82, 40.4], [6.01, 0.37, 39.12], [1.06, 3.82, 39.12], [1.06, 1.69, 39.12], [1.06, 5.94, 39.12], [6.01, 3.81, 37.84], [6.01, 0.37, 37.07], [6.02, 3.82, 35.8], [1.06, 0.37, 35.81], [1.07, 5.15, 35.8], [1.06, 2.48, 35.8], [6.01, 0.36, 34.54], [6.04, 3.87, 33.78], [6.0, 0.32, 32.52], [1.08, 3.82, 32.44], [1.06, 1.7, 32.58], [1.04, 5.93, 32.48], [6.08, 3.55, 31.2], [2.71, 0.36, 50.39], [2.71, 3.81, 49.02], [4.36, 0.36, 49.26], [4.36, 5.08, 49.26], [4.36, 2.54, 49.25], [2.71, 0.36, 47.83], [2.71, 3.81, 47.02], [2.71, 0.36, 45.8], [4.36, 3.81, 45.73], [4.36, 1.71, 45.76], [4.36, 5.92, 45.76], [2.71, 3.81, 44.49], [2.71, 0.37, 43.73], [2.71, 3.82, 42.45], [4.36, 0.37, 42.45], [4.36, 5.14, 42.45], [4.36, 2.49, 42.45], [2.71, 0.36, 41.17], [2.71, 3.82, 40.4], [2.71, 0.37, 39.12], [4.36, 3.82, 39.12], [4.36, 1.69, 39.12], [4.36, 5.94, 39.12], [2.71, 3.81, 37.84], [2.71, 0.37, 37.07], [2.71, 3.81, 35.78], [4.36, 0.36, 35.81], [4.36, 5.15, 35.8], [4.36, 2.48, 35.79], [2.71, 0.36, 34.53], [2.73, 3.78, 33.71], [2.69, 0.4, 32.51], [4.43, 3.8, 32.47], [4.35, 1.68, 32.47], [4.34, 5.94, 32.56], [2.84, 4.06, 31.12]], "largest_force_eV_per_A": 0.071}, "run_times": ["structure search with the learned potential PET-MAD and D3 (120 atoms): 342 s on 16 vCPUs (AMD EPYC).", "r²SCAN+rVV10 potentials and edges of a bulk crystal in our DFT code, 2 runs (6 to 16 atoms): 6 to 10 s each on 16 vCPUs (AMD EPYC, Intel Xeon).", "HSE06 band edges of a bulk crystal in our DFT code, 2 runs (6 to 16 atoms): 5 to 14 s each on 16 vCPUs (AMD EPYC).", "r²SCAN+rVV10 relaxation of a slab in our DFT code, 5 runs (48 to 120 atoms): 33 to 425 s each on 16 vCPUs (AMD EPYC, Intel Xeon).", "r²SCAN+rVV10 single point of a slab in our DFT code, 5 runs (48 to 120 atoms): 30 to 291 s each on 16 vCPUs (AMD EPYC, Intel Xeon)."]}